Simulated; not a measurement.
{"material": "P2₁3 ZrOS(110) on Cmcm Sr₂Ta₂O₇(010)", "family": "junctions of semiconductors and insulators", "design": {"substrate": "Sr2Ta2O7", "film": "ZrOS", "fit": 1}, "method": "One abrupt interface between two stoichiometric slabs in vacuum, at 0 K, with the film strained to the substrate. Indices are on the axes of each space group's standard setting. Each crystal was relaxed beforehand in r²SCAN+rVV10 in VASP. The learned potential PET-MAD ranked its faces and endings, and with D3 chose the arrangement, and but for magnetic metals and some other magnets set the film's thinning and inner displacements and each slab's far face, which DFT holds as they are. r²SCAN+rVV10 in our DFT code (PAW, 480 eV, dipole correction) relaxed up to 6 Å on each side of the interface, and the same atoms of each slab alone, for up to three pairs of endings. The values are those of the pair with the highest work of separation less the cost of its two cuts, which is the potential's less what the bare slabs gain in DFT. Band edges are those of the unstrained bulk crystals in HSE06, plus any spin–orbit shift from r²SCAN in VASP, lined up by the atoms' potentials in each slab's middle, and followed to the interface along any field there.", "check_against_measurements": {"summary": "The valence offsets were compared with published measurements on 103 pairs, whatever face was measured, and the conduction offsets on 40, many of them derived from measured gaps. They were 0.91 and 0.93 eV off (root mean square). Half of the valence offsets were within 0.38 eV, but 19 missed by over 1 eV, and the worst by 3.9 eV. Sorted afterwards, those with a face that is said to be made neutral by a partly filled plane, or with a warning of a field, did no better than predicting no change, and those with a gap of over 6 eV were about 1.2 eV off. The work and the dipole are unchecked. About a fifth of the library was added after this comparison: most of its magnets, ordered alloys and semimetals, every crystal of over 24 atoms, and those with Pr, Nd or a noble gas.", "properties": {"valence offset": {"bar": "missed, with a mean error in a change of 0.92 eV, against a bar of 0.35 and 1.76 for predicting no change", "least_change_taken_as_resolved": "0.95 eV"}, "conduction offset": {"bar": "missed, with a mean error in a change of 0.70 eV, against a bar of 0.35 and 1.42 for predicting no change", "least_change_taken_as_resolved": "0.95 eV"}}}, "known_limit": "Our DFT code often warns that a k-mesh, which is shifted off Γ, lacks the crystal's symmetry. For 107 bulk crystals with that warning, the HSE06 gaps were within 0.1 eV of VASP's. Its effect on the slabs is untested.", "warnings": ["Nothing tests how far the two crystals would react in time, or whether this interface could be grown. Other faces, endings or oxygen contents can give very different values."], "substrate": {"formula": "Sr2Ta2O7", "space_group": "Cmcm", "lattice_lengths_A": [3.955, 27.185, 5.689], "face": "(010)", "cells_in_the_ending": 1, "outer_planes_before_relaxing": "SrO₂, TaO at 1.6 Å", "on_the_relaxed_bare_face": "each element's outermost atom lies at a depth of 0.0 Å for O, 0.4 Å for Sr and 1.2 Å for Ta", "hse06_gap_eV": 4.36, "r2scan_rvv10_gap_without_spin_orbit_coupling_eV": 3.43, "spin_orbit_coupling_included": true, "bare_ionisation_energy_eV": 7.51, "bare_electron_affinity_eV": 3.15}, "film": {"formula": "ZrOS", "space_group": "P2_13", "lattice_lengths_A": [5.708, 5.708, 5.708], "face": "(110)", "cells_in_the_ending": 1, "outer_planes_before_relaxing": "S, ZrOS at 0.7 Å, ZrO at 1.3 Å, ZrO at 2.0 Å", "on_the_relaxed_bare_face": "each element's outermost atom lies at a depth of 0.0 Å for S, 0.8 Å for O and 1.0 Å for Zr", "note": "The lattice lengths are the unstrained crystal's, and the bare levels the strained film's.", "hse06_gap_eV": 3.48, "r2scan_rvv10_gap_without_spin_orbit_coupling_eV": 2.82, "spin_orbit_coupling_included": true, "bare_ionisation_energy_eV": 7.04, "bare_electron_affinity_eV": 3.56}, "fit": "1 cell of ZrOS(110) on 2 of Sr₂Ta₂O₇(010), with [001] along [001], in 45.0 Å² and 148 atoms; the film is strained by −0.3% and −2.0% in the plane and +1.3% along its normal", "values": {"valence_offset_eV": 1.93, "conduction_offset_eV": 1.06, "work_of_separation_J_per_m2": 1.33, "shortest_distance_across_A": 2.16, "interface_dipole_eV": 1.46, "alignment": "staggered (type II), with the lower conduction edge in Sr₂Ta₂O₇ and the higher valence edge in ZrOS"}, "standard_errors": {}, "definitions": {"valence_offset_eV": "The film's valence edge less the substrate's.", "conduction_offset_eV": "The film's conduction edge less the substrate's.", "work_of_separation_J_per_m2": "The energy to part the interface into two relaxed slabs, with the film still strained.", "shortest_distance_across_A": "The shortest distance between an atom of the substrate and one of the film.", "interface_dipole_eV": "How far joining raises the film's levels against the substrate's, from where a common vacuum level puts them."}, "search": ["the learned potential PET-MAD, with D3's dispersion, relaxed 32 placings, and has a work of separation of 1.35 J/m² for this one", "Sr₂Ta₂O₇ ends, before relaxing and in one cell of its face, in SrO₂, TaO at 1.6 Å", "ZrOS ends, before relaxing and in one cell of its face, in S, ZrOS at 0.7 Å, ZrO at 1.3 Å, ZrO at 2.0 Å", "ZrOS is chiral, and the search may have laid it in either hand"], "other_endings": [], "bonding": "shortest distance across 2.16 Å (Zr–O, the film's atom first); contacts within 1.17 times their covalent radii and 0.7 Å of both atoms' shortest: Zr–O 4.4 per nm² at 2.16–2.42 Å, O–Sr 2.2 per nm² at 2.36 Å, S–Sr 2.2 per nm² at 2.98 Å", "structure": {"cell_A": [[0.0, 5.689, 0.0], [-7.91, 0.0, 0.0], [0.0, 0.0, 60.48]], "symbols": "Sr O O Ta O O O Ta Sr O O O O Sr Ta O O O Ta O O Sr Sr O O Ta O O O Ta Sr O O O O Sr Ta O O O Ta O O Sr Sr O O Ta O O O Ta Sr O O O O Sr Ta O O O Ta O O Sr Sr O O Ta O O O Ta Sr O O O O Sr Ta O O O Ta O O Sr S Zr O S Zr O O Zr Zr O S S S Zr O S Zr O O Zr Zr O S S S Zr O S Zr O O Zr Zr O S S S Zr O S Zr O O Zr Zr O S S S Zr O S Zr O O Zr Zr O S S", "substrate_atoms": 88, "positions_from_the_learned_potential_A": [[-3.95, 4.26, 7.74], [-1.98, 2.86, 7.23], [-1.98, 5.66, 7.24], [-1.98, 1.42, 8.35], [-3.95, 1.42, 8.71], [-1.98, 2.82, 10.07], [-1.98, 0.03, 10.08], [-1.97, 4.27, 11.3], [-3.95, 1.42, 11.32], [-3.95, 4.27, 11.51], [-1.98, 2.84, 12.79], [-1.98, 0.0, 12.79], [-0.0, 1.42, 14.07], [-0.0, 4.27, 14.25], [-1.98, 1.42, 14.29], [-1.98, 2.89, 15.5], [-1.98, 5.64, 15.5], [-0.0, 4.27, 16.86], [-1.98, 4.27, 17.14], [-1.98, 2.91, 18.42], [-1.98, 5.63, 18.42], [-0.0, 1.42, 18.58], [-1.98, 4.27, 20.6], [-3.95, 2.78, 20.76], [-3.95, 0.06, 20.76], [-3.95, 1.42, 22.03], [-1.98, 1.42, 22.32], [-0.0, 2.8, 23.68], [-0.0, 0.05, 23.68], [-3.95, 4.27, 24.89], [-1.98, 1.42, 24.93], [-1.98, 4.27, 25.1], [-3.95, 2.84, 26.39], [-3.95, 0.0, 26.39], [-1.98, 1.5, 27.7], [-1.97, 4.26, 27.8], [-3.96, 1.45, 27.88], [-4.04, 2.77, 29.23], [-3.89, 5.53, 28.96], [-2.0, 4.12, 30.49], [-3.96, 4.51, 30.73], [-7.71, 3.34, 32.25], [-0.08, 0.44, 31.46], [-1.96, 1.88, 32.04], [-7.91, 4.26, 7.74], [-5.93, 2.86, 7.23], [-5.93, 5.66, 7.24], [-5.93, 1.42, 8.35], [-7.91, 1.42, 8.71], [-5.94, 2.82, 10.07], [-5.93, 0.03, 10.08], [-5.93, 4.27, 11.3], [-7.9, 1.42, 11.32], [-7.91, 4.27, 11.51], [-5.93, 2.84, 12.79], [-5.93, 0.0, 12.79], [-3.95, 1.42, 14.07], [-3.95, 4.27, 14.25], [-5.93, 1.42, 14.29], [-5.93, 2.89, 15.5], [-5.93, 5.64, 15.5], [-3.95, 4.27, 16.86], [-5.93, 4.27, 17.14], [-5.93, 2.91, 18.42], [-5.93, 5.63, 18.42], [-3.95, 1.42, 18.58], [-5.93, 4.27, 20.6], [0.0, 2.78, 20.76], [0.0, 0.06, 20.76], [0.0, 1.42, 22.03], [-5.93, 1.42, 22.32], [-3.95, 2.8, 23.68], [-3.95, 0.05, 23.68], [0.0, 4.27, 24.89], [-5.93, 1.42, 24.93], [-5.93, 4.27, 25.1], [0.0, 2.84, 26.39], [0.0, 0.0, 26.39], [-5.93, 1.39, 27.68], [-5.94, 4.28, 27.82], [-0.0, 1.43, 27.9], [-7.83, 2.77, 29.23], [-0.05, 5.5, 28.91], [-5.92, 4.41, 30.42], [-0.01, 4.48, 30.76], [-4.15, 3.38, 32.3], [-3.92, 0.39, 31.63], [-5.95, 1.73, 31.74], [-7.57, 1.91, 53.25], [-5.3, 1.5, 52.23], [-0.74, 4.82, 52.48], [-3.25, 2.76, 52.75], [-1.82, 0.65, 51.91], [-3.86, 5.67, 51.93], [-5.82, 3.12, 51.19], [-7.88, 3.57, 51.18], [-4.33, 4.31, 50.45], [-1.09, 1.95, 50.5], [-6.45, 0.12, 50.4], [-1.85, 4.87, 49.77], [-3.82, 2.0, 49.14], [-1.26, 1.5, 48.45], [-4.56, 4.8, 48.43], [-7.11, 2.98, 48.43], [-5.79, 0.68, 47.85], [-7.78, 0.18, 47.66], [-1.84, 3.02, 47.16], [-3.84, 3.52, 46.97], [-0.43, 4.32, 46.37], [-5.06, 1.96, 46.38], [-2.51, 0.13, 46.38], [-5.8, 4.88, 45.71], [-7.79, 2.03, 45.01], [-5.24, 1.48, 44.35], [-0.62, 4.8, 44.35], [-3.15, 2.97, 44.35], [-1.83, 0.68, 43.76], [-3.83, 0.18, 43.57], [-5.8, 3.02, 43.07], [-7.79, 3.52, 42.88], [-4.38, 4.32, 42.28], [-1.11, 1.96, 42.29], [-6.47, 0.13, 42.29], [-1.84, 4.88, 41.62], [-3.83, 2.03, 40.93], [-1.29, 1.48, 40.26], [-4.57, 4.8, 40.26], [-7.11, 2.97, 40.26], [-5.79, 0.68, 39.67], [-7.78, 0.18, 39.48], [-1.84, 3.02, 38.98], [-3.85, 3.52, 38.81], [-0.42, 4.32, 38.2], [-5.06, 1.94, 38.21], [-2.51, 0.13, 38.22], [-5.79, 4.86, 37.52], [-7.75, 2.04, 36.86], [-5.29, 1.47, 36.17], [-0.58, 4.78, 36.19], [-3.24, 3.02, 36.21], [-1.8, 0.68, 35.65], [-3.82, 0.28, 35.37], [-5.79, 2.82, 34.61], [-7.83, 3.51, 34.66], [-4.34, 4.28, 34.24], [-1.16, 1.99, 34.27], [-6.4, 5.68, 34.09], [-1.9, 4.87, 33.59]], "relaxed_positions_A": [[-3.95, 4.26, 7.74], [-1.98, 2.86, 7.23], [-1.98, 5.66, 7.24], [-1.98, 1.42, 8.35], [-3.95, 1.42, 8.71], [-1.98, 2.82, 10.07], [-1.98, 0.03, 10.08], [-1.97, 4.27, 11.3], [-3.95, 1.42, 11.32], [-3.95, 4.27, 11.51], [-1.98, 2.84, 12.79], [-1.98, 0.0, 12.79], [0.0, 1.42, 14.07], [0.0, 4.27, 14.25], [-1.98, 1.42, 14.29], [-1.98, 2.89, 15.5], [-1.98, 5.64, 15.5], [0.0, 4.27, 16.86], [-1.98, 4.27, 17.14], [-1.98, 2.91, 18.42], [-1.98, 5.63, 18.42], [0.0, 1.42, 18.58], [-1.98, 4.27, 20.6], [-3.95, 2.78, 20.76], [-3.95, 0.06, 20.76], [-3.95, 1.42, 22.03], [-1.98, 1.42, 22.32], [0.0, 2.8, 23.68], [0.0, 0.05, 23.68], [-3.95, 4.27, 24.89], [-1.98, 1.42, 24.93], [-1.98, 4.27, 25.1], [-3.95, 2.84, 26.39], [-3.95, 0.0, 26.39], [-1.98, 1.51, 27.7], [-1.97, 4.25, 27.81], [-3.96, 1.45, 27.89], [-4.06, 2.77, 29.24], [-3.88, 5.54, 28.96], [-2.0, 4.11, 30.48], [-3.96, 4.5, 30.73], [-7.69, 3.34, 32.25], [-0.1, 0.44, 31.44], [-1.96, 1.87, 32.05], [-7.91, 4.26, 7.74], [-5.93, 2.86, 7.23], [-5.93, 5.66, 7.24], [-5.93, 1.42, 8.35], [-7.91, 1.42, 8.71], [-5.94, 2.82, 10.07], [-5.93, 0.03, 10.08], [-5.93, 4.27, 11.3], [-7.9, 1.42, 11.32], [-7.91, 4.27, 11.51], [-5.93, 2.84, 12.79], [-5.93, 0.0, 12.79], [-3.95, 1.42, 14.07], [-3.95, 4.27, 14.25], [-5.93, 1.42, 14.29], [-5.93, 2.89, 15.5], [-5.93, 5.64, 15.5], [-3.95, 4.27, 16.86], [-5.93, 4.27, 17.14], [-5.93, 2.91, 18.42], [-5.93, 5.63, 18.42], [-3.95, 1.42, 18.58], [-5.93, 4.27, 20.6], [0.0, 2.78, 20.76], [0.0, 0.06, 20.76], [0.0, 1.42, 22.03], [-5.93, 1.42, 22.32], [-3.95, 2.8, 23.68], [-3.95, 0.05, 23.68], [0.0, 4.27, 24.89], [-5.93, 1.42, 24.93], [-5.93, 4.27, 25.1], [0.0, 2.84, 26.39], [0.0, 0.0, 26.39], [-5.93, 1.39, 27.67], [-5.95, 4.28, 27.83], [-0.0, 1.43, 27.9], [-7.81, 2.77, 29.23], [-0.06, 5.5, 28.91], [-5.93, 4.44, 30.41], [-0.02, 4.47, 30.76], [-4.17, 3.37, 32.3], [-3.91, 0.38, 31.63], [-5.97, 1.7, 31.66], [-7.56, 1.9, 53.26], [-5.29, 1.49, 52.24], [-0.72, 4.81, 52.49], [-3.23, 2.75, 52.76], [-1.81, 0.64, 51.91], [-3.85, 5.66, 51.94], [-5.81, 3.11, 51.2], [-7.86, 3.56, 51.19], [-4.31, 4.3, 50.46], [-1.08, 1.94, 50.5], [-6.44, 0.11, 50.41], [-1.84, 4.86, 49.78], [-3.81, 1.99, 49.15], [-1.25, 1.49, 48.45], [-4.54, 4.79, 48.44], [-7.1, 2.97, 48.44], [-5.78, 0.67, 47.86], [-7.77, 0.17, 47.67], [-1.83, 3.01, 47.17], [-3.83, 3.51, 46.97], [-0.41, 4.31, 46.38], [-5.05, 1.95, 46.39], [-2.5, 0.12, 46.39], [-5.79, 4.86, 45.72], [-7.78, 2.02, 45.02], [-5.23, 1.47, 44.36], [-0.6, 4.79, 44.35], [-3.14, 2.96, 44.36], [-1.82, 0.67, 43.77], [-3.82, 0.17, 43.58], [-5.79, 3.01, 43.08], [-7.78, 3.51, 42.88], [-4.37, 4.31, 42.29], [-1.09, 1.95, 42.3], [-6.46, 0.12, 42.3], [-1.83, 4.86, 41.63], [-3.82, 2.02, 40.93], [-1.28, 1.47, 40.27], [-4.56, 4.79, 40.27], [-7.1, 2.96, 40.27], [-5.78, 0.67, 39.68], [-7.77, 0.17, 39.49], [-1.83, 3.01, 38.99], [-3.83, 3.51, 38.81], [-0.41, 4.31, 38.2], [-5.04, 1.94, 38.22], [-2.51, 0.12, 38.23], [-5.77, 4.85, 37.53], [-7.74, 2.03, 36.87], [-5.28, 1.47, 36.18], [-0.58, 4.77, 36.19], [-3.21, 3.02, 36.21], [-1.79, 0.68, 35.64], [-3.82, 0.28, 35.38], [-5.79, 2.86, 34.67], [-7.82, 3.51, 34.66], [-4.34, 4.3, 34.24], [-1.14, 1.98, 34.27], [-6.4, 5.71, 34.07], [-1.91, 4.85, 33.59]], "largest_force_eV_per_A": 0.028}, "run_times": ["structure search with the learned potential PET-MAD and D3 (148 atoms): 392 s on 16 vCPUs (AMD EPYC).", "r²SCAN+rVV10 potentials and edges of a bulk crystal in our DFT code, 2 runs (12 to 22 atoms): 5 to 7 s each on 16 vCPUs (AMD EPYC).", "HSE06 band edges of a bulk crystal in our DFT code (22 atoms): 16 s on 60 vCPUs (Intel Xeon).", "HSE06 band edges of a bulk crystal in our DFT code (12 atoms): 12 s on 16 vCPUs (AMD EPYC).", "r²SCAN+rVV10 relaxation of a slab in our DFT code, 3 runs (60 to 148 atoms): 52 to 496 s each on 16 vCPUs (Intel Xeon).", "r²SCAN+rVV10 single point of a slab in our DFT code, 3 runs (60 to 148 atoms): 85 to 253 s each on 16 vCPUs (Intel Xeon)."]}